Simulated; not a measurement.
{"property": "wetting of a surface by a metal: the energies of its first pseudomorphic layers", "metal": "Ti", "substrate": "Mg(0001)", "series": ["Whole layers on Mg(0001), by the metal", "Whole layers of Ti, by the substrate"], "slab": "The slab was cut from the bulk crystal, and its lowest 2 atoms are held. Its cell has 8 atoms.", "method": "Plane-wave PAW DFT, with a dipole correction, a 15×15 k-mesh and 0.15 eV of Gaussian smearing, from which the energies are extrapolated to none. r²SCAN+rVV10 (cutoff 450 eV) chose the structures. PBEsol (420 eV), rev-vdW-DF2 (420 eV) and RPBE (420 eV) relaxed those again wherever they give a value, with no wider search. Each of these has its own lattice constant, with r²SCAN+rVV10's c/a. In the DFT code each final energy had a search for lower electronic states with collinear spins, which doesn't try every magnetic order. There is no spin–orbit, zero-point or thermal term, and no vibrations were calculated. The free atom is in each method's lowest state, which needn't be the real atom's.", "search": "Each layer has one atom in the face's smallest cell. It was relaxed from each deep hollow of the best stack so far. The stacks of two and three were also built whole on the clean slab, with each layer in either of its two deepest places, and relaxed. Each method then relaxed the best again from a shifted start with no symmetry, while the other places may be saddles. The buried layer began as the first, with its atom and the substrate's top one swapped. The face's smallest cell allows nothing with a longer period, such as a slightly denser or looser layer, a dislocation, a ripple, or an alloy or antiferromagnetic order within a layer, any of which could lie lower. The clean face is unreconstructed too, which favours wetting where the real one reconstructs.", "definitions": "A layer's energy is the best stack's with it less the best without it, for each atom, over the unstrained bulk metal. If the first is negative, a whole layer is lower than large islands on this bare surface, so the metal wets it in equilibrium. If it's positive, this pseudomorphic layer alone doesn't wet.", "known_errors": "This method missed our own mark against measurements. In r²SCAN+rVV10 the first layer's sign gave the observed growth in 29 of 35 pairs, and wrongly said 'wets' in 1 and 'does not wet' in 5, while guessing that metals alone are wetted gets 29. Most of the latter misses are cobalt's. Real growth needn't be in equilibrium, and no nitride or carbide was among those pairs. On twelve of their own faces, metals' layers, which should be zero, were within 0.04 eV of it (about 1% of their cohesive energies). The smallest cell can hold a layer that isn't stable. ", "doubts": ["Some of these results are doubtful; see the notes after them."], "layers'_energies_over_the_bulk_metal_eV": {"layer 1": {"r²SCAN+rVV10": 1.1, "PBEsol": 1.27, "rev-vdW-DF2": 1.24, "RPBE": 1.08}, "layer 2": {"r²SCAN+rVV10": -0.14, "PBEsol": -0.2, "rev-vdW-DF2": -0.18, "RPBE": -0.19}, "layer 3": {"r²SCAN+rVV10": 0.29, "PBEsol": 0.29, "rev-vdW-DF2": 0.28, "RPBE": 0.27}}, "agreement_on_the_sign": {"layer 1": "all 4 methods agree", "layer 2": "all 4 methods agree", "layer 3": "all 4 methods agree"}, "first_layer's_change_of_the_surface_energy_J_per_m2": {"r²SCAN+rVV10": 2.02, "PBEsol": 2.34, "rev-vdW-DF2": 2.26, "RPBE": 1.92}, "first_layer's_binding_against_free_atoms_eV": {"r²SCAN+rVV10": 3.78, "PBEsol": 4.55, "rev-vdW-DF2": 4.14, "RPBE": 3.73}, "first_layer_buried_under_the_substrate's_top_layer_over_lying_on_it_eV": {"r²SCAN+rVV10": -0.51, "PBEsol": -0.57, "rev-vdW-DF2": -0.56, "RPBE": -0.49}, "free_atom's_unpaired_electrons": {"r²SCAN+rVV10": 4.0, "PBEsol": 4.0, "rev-vdW-DF2": 3.5, "RPBE": 3.7}, "bulk_metal_cohesive_energy_eV": {"r²SCAN+rVV10": 4.87, "PBEsol": 5.82, "rev-vdW-DF2": 5.38, "RPBE": 4.81}, "in_r²SCAN+rVV10": {"surface_cell_ang": [[3.177, 0.0], [1.588, 2.751]], "bulk_metal": "hcp, with a = 2.928 Å and c = 4.625 Å", "principal_strains_of_the_layers_percent": {"against its own hcp (0001)": [8.5, 8.5]}, "clean_slab": {"work_function_eV": 3.81}, "with 1 layer": {"neighbours_beneath_from_the_first_layer_up": ["3 Mg at 3.01 Å, and straight above Mg at a depth of 5.00 Å"], "top_layer's_other_places_over_this_one_eV": {"3 Mg at 3.01 Å": 0.02}, "Hirshfeld_moments_from_the_first_layer_up_muB": [2.42], "top_layer's_d_band_centre_within_-10_to_8_eV_of_the_Fermi_level_eV": 1.17, "work_function_eV": 4.34, "atoms_ang": ["Mg 0.000 0.000 2.000", "Mg 3.177 1.834 4.570", "Mg 0.000 0.000 7.132", "Mg 3.177 1.834 9.690", "Mg 0.000 0.000 12.249", "Mg 3.177 1.834 14.806", "Mg 0.000 0.000 17.373", "Mg 3.177 1.834 19.987", "Ti 4.765 2.751 22.369"]}, "with 2 layers": {"neighbours_beneath_from_the_first_layer_up": ["2 Mg at 3.09 Å and 1 Mg at 3.10 Å, and straight above Mg at a depth of 5.07 Å", "3 Ti at 2.78 Å"], "top_layer's_other_places_over_this_one_eV": {"3 Ti at 2.78 Å, and straight above Mg at a depth of 4.57 Å": 0.0}, "Hirshfeld_moments_from_the_first_layer_up_muB": [0.54, -1.52], "top_layer's_d_band_centre_within_-10_to_8_eV_of_the_Fermi_level_eV": 1.14, "work_function_eV": 3.97, "atoms_ang": ["Mg 0.000 0.000 2.000", "Mg 3.177 1.834 4.570", "Mg 0.000 -0.001 7.130", "Mg 3.177 1.832 9.683", "Mg 0.000 -0.003 12.238", "Mg 3.177 1.831 14.787", "Mg 0.000 -0.004 17.338", "Mg 3.177 1.829 19.912", "Ti 4.765 2.746 22.405", "Ti 6.354 3.663 24.493"]}, "with 3 layers": {"neighbours_beneath_from_the_first_layer_up": ["3 Mg at 3.06 Å, and straight above Mg at a depth of 5.03 Å", "2 Ti at 2.80 Å and 1 Ti at 2.86 Å, and straight above Mg at a depth of 4.58 Å", "2 Ti at 2.66 Å"], "best_stack_grown_layer_by_layer_over_this_one_eV": 0.04, "Hirshfeld_moments_from_the_first_layer_up_muB": [-0.01, 0.74, 2.06], "top_layer's_d_band_centre_within_-10_to_8_eV_of_the_Fermi_level_eV": 1.33, "work_function_eV": 3.85, "atoms_ang": ["Mg 0.000 0.000 2.000", "Mg 3.177 1.834 4.570", "Mg -0.001 0.000 7.129", "Mg 3.175 1.834 9.681", "Mg -0.003 -0.001 12.236", "Mg 3.172 1.833 14.785", "Mg -0.007 -0.003 17.341", "Mg 3.167 1.830 19.921", "Ti 4.758 2.749 22.366", "Ti 7.882 4.552 24.502", "Ti 10.155 5.865 26.635"]}, "with the buried layer": {"top_atoms_ang": ["Mg 3.177 1.834 14.799", "Mg 0.000 0.000 17.385", "Ti 3.177 1.834 19.826", "Mg 4.765 2.751 22.214"]}}, "notes_on_the_results": {"doubts": ["With the stack of 3, a layer moved from r²SCAN+rVV10's structure by 0.8 Å in PBEsol, 0.8 Å in rev-vdW-DF2 and 0.8 Å in RPBE, so that energy is of another structure, which also affects any that is counted from it."]}, "run_times": ["r²SCAN+rVV10 relaxation of a bulk metal in the DFT code, 2 runs (2 atoms): 12 to 15 s each on 8 vCPUs (AMD EPYC).", "r²SCAN+rVV10 relaxation of a clean slab (8 atoms): 35 s on 16 vCPUs (AMD EPYC).", "r²SCAN+rVV10 relaxation of whole layers, with the search for lower states, in the DFT code, 24 runs (9 to 11 atoms): 159 to 3,135 s each on 8 vCPUs (AMD EPYC, AMD EPYC 9755, Intel Xeon).", "r²SCAN+rVV10 relaxation of whole layers from a shifted start, with no symmetry, in the DFT code, 8 runs (9 to 11 atoms): 76 to 209 s each on 8 vCPUs (AMD EPYC, AMD EPYC 9755).", "PBEsol relaxation of a bulk metal in the DFT code, 2 runs (2 atoms): 7 to 9 s each on 8 vCPUs (AMD EPYC).", "PBEsol relaxation of a clean slab (8 atoms): 5 s on 16 vCPUs (AMD EPYC).", "PBEsol relaxation of whole layers, with the search for lower states, in the DFT code, 5 runs (9 to 11 atoms): 58 to 194 s each on 8 vCPUs (AMD EPYC).", "PBEsol relaxation of whole layers from a shifted start, with no symmetry, in the DFT code, 5 runs (9 to 11 atoms): 87 to 351 s each on 8 vCPUs (AMD EPYC, Intel Xeon).", "rev-vdW-DF2 relaxation of a bulk metal in the DFT code, 2 runs (2 atoms): 9 to 13 s each on 8 vCPUs (AMD EPYC).", "rev-vdW-DF2 relaxation of a clean slab (8 atoms): 8 s on 16 vCPUs (AMD EPYC).", "rev-vdW-DF2 relaxation of whole layers, with the search for lower states, in the DFT code, 5 runs (9 to 11 atoms): 126 to 431 s each on 8 vCPUs (AMD EPYC, Intel Xeon).", "rev-vdW-DF2 relaxation of whole layers from a shifted start, with no symmetry, in the DFT code, 5 runs (9 to 11 atoms): 72 to 280 s each on 8 vCPUs (AMD EPYC).", "RPBE relaxation of a bulk metal in the DFT code, 2 runs (2 atoms): 7 to 9 s each on 8 vCPUs (AMD EPYC).", "RPBE relaxation of a clean slab (8 atoms): 5 s on 16 vCPUs (AMD EPYC).", "RPBE relaxation of whole layers, with the search for lower states, in the DFT code, 5 runs (9 to 11 atoms): 84 to 900 s each on 8 vCPUs (AMD EPYC).", "RPBE relaxation of whole layers from a shifted start, with no symmetry, in the DFT code, 5 runs (9 to 11 atoms): 71 to 158 s each on 8 vCPUs (AMD EPYC, Intel Xeon).", "r²SCAN+rVV10 single point of a clean slab, with the search for lower states, in the DFT code (8 atoms): 29 s on 16 vCPUs (AMD EPYC).", "r²SCAN+rVV10 states of a free atom in the DFT code (1 atoms): 146 s on 8 vCPUs (AMD EPYC).", "PBEsol single point of a clean slab, with the search for lower states, in the DFT code (8 atoms): 26 s on 16 vCPUs (AMD EPYC).", "PBEsol states of a free atom in the DFT code (1 atoms): 24 s on 8 vCPUs (AMD EPYC).", "rev-vdW-DF2 single point of a clean slab, with the search for lower states, in the DFT code (8 atoms): 26 s on 16 vCPUs (AMD EPYC).", "rev-vdW-DF2 states of a free atom in the DFT code (1 atoms): 72 s on 8 vCPUs (AMD EPYC).", "RPBE single point of a clean slab, with the search for lower states, in the DFT code (8 atoms): 23 s on 16 vCPUs (AMD EPYC).", "RPBE states of a free atom in the DFT code (1 atoms): 65 s on 8 vCPUs (AMD EPYC)."]}